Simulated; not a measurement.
{"formula": "Gd(OH)2Cl", "space_group": "Pnma", "property": "magnetic ground state among collinear orders", "method": {"name": "r²SCAN+rVV10", "program": "dft", "known_error": "On compounds whose moments are Gd's in our tests, it told rightly whether a magnet has a net moment or is an antiferromagnet in 74 of 88, and gave a net moment to 14 of the 68 antiferromagnets. Its competing phases and elements may have used any of our builds. Put on one zero, their energies agreed within 0.13 meV per atom in nine of ten, but about one magnetic run in fifty ended in another state."}, "notes": ["The moments are spins alone, and a site's is that within a sphere whose radius is about 0.4 of its atom's shortest bond.", "The gap in r²SCAN+rVV10 is typically 20 to 30% too narrow, by our tests."], "caution": "Some of these results are doubtful; see the notes after them.", "structure": {"cell": {"a": 12.53, "b": 3.697, "c": 6.187}, "sites": [["Gd", "4c", 0.0604, 0.25, 0.2483], ["O", "4c", 0.045, 0.25, 0.6338], ["O", "4c", 0.418, 0.25, 0.4995], ["H", "4c", 0.1152, 0.25, 0.7], ["H", "4c", 0.3461, 0.25, 0.442], ["Cl", "4c", 0.2811, 0.25, 0.9095]], "relaxed_in": "r²SCAN+rVV10", "starting_structure": "a guess, made by putting other elements into another crystal's structure, and relaxing or resizing it with learned potentials"}, "values": {"magnetic_order": "ferrimagnetic", "kind_of_order_is_decided_in_this_method": false, "net_moment_μB_per_formula_unit": 3.5, "magnetisation_T": 0.57, "site_moments_μB": {"Gd": [6.89, -6.89]}, "list_of_orders": [{"order": "spins opposed in all of the Gd–Gd pairs at 3.70 Å, half at 3.89 Å, half at 5.96 Å and all at 6.27 Å", "energy_meV_per_magnetic_atom": -0.8}, {"order": "spins opposed in all of the Gd–Gd pairs at 3.70 Å, half at 3.89 Å, half at 5.96 Å and half at 6.27 Å", "energy_meV_per_magnetic_atom": -0.8}, {"order": "spins opposed in all of the Gd–Gd pairs at 3.70 Å, half at 3.89 Å, half at 5.96 Å and none at 6.27 Å", "energy_meV_per_magnetic_atom": -0.8}, {"order": "spins opposed in none of the Gd–Gd pairs at 3.70 Å, all at 3.89 Å, half at 5.96 Å and half at 6.27 Å", "energy_meV_per_magnetic_atom": -0.3}, {"order": "the ground state's order (spins opposed in none of the Gd–Gd pairs at 3.70 Å, half at 3.89 Å, half at 5.96 Å and half at 6.27 Å)", "energy_meV_per_magnetic_atom": -0.1}, {"order": "parallel spins", "energy_meV_per_magnetic_atom": 0}]}, "ground_state": {"method": "r²SCAN+rVV10", "program": "dft", "energy_above_hull_meV_per_atom": 0}, "notes_on_the_results": {"notes": ["By their coarse meshes of k-points, the list's energies can be several meV off.", "The lowest orders that were compared lie within 1 meV per magnetic atom of each other, so in this method the crystal would order only below about 10 K, if at all, unless other pairs of spins couple more strongly.", "The crystal's strongest bonds, judged by their lengths, formed layers before its relaxation, and now form a three-dimensional network.", "The magnetic order is undecided, since the lowest states are too close to rank with confidence. One of them has opposed spins and no net moment, and the values are for another. Spins are parallel out to 3.70 Å, and opposed in half of the Gd–Gd pairs at 3.89 Å and in half at 3.92 Å.", "No state is clearly lower than this one, of those found from 14 collinear starts. The list's distances and energies, per Gd, are from rougher runs with fewer k-points, on the structure relaxed from parallel spins. With the full k-points, and relaxed only where that promised a gain, this state lies 0.1 meV per Gd below parallel spins. Relaxing this order promised next to no gain, so its structure is the one to which the parallel start relaxed. The gap depends on the order: in r²SCAN+rVV10 and on the same k-points, another state, with opposed spins and no net moment, has a gap that is 0.07 eV wider. The list leaves out further states, from −0.2 up."]}}